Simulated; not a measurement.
{"series": "Diffusion of Ga along grain boundaries of Mo (bcc)", "what_changes": "the boundary", "about": "These values are gathered from the members' own records, and the series may have further members that aren't given here. A pair of members is compared in the methods that have both. The methods disagree on it if two put it in opposite orders, each by more than any stated margin, and it's otherwise too close to tell if one is within that margin. Signs are counted likewise. A percentage is null where the mean size is within the margin. Agreement between methods doesn't show that they're right.", "quantities": [{"quantity": "activation energy in the easiest direction, in eV", "methods_and_checks": ["r²SCAN forms and saddles in the DFT code, from a learned potential's search, with the other methods as single points on those structures, scaled to their own lattices. They're at 0 K, with one defect in a small periodic cell. Each activation energy counts from the lowest state in its own cell, so a boundary that binds the mover can have a higher one than the crystal and still carry more. H, B, C, N and O were made to travel only as interstitials. This sort missed its lab check, of activation energies in metals. Differences between guests in one metal were off by 0.41 eV, or 148% of their measured size. Differences between metals' self-diffusion were off by 0.50 eV, or 54% of their measured size. Most guests' measurements are of the triple product, which includes segregation, and were compared with the route's top over the guest in the perfect crystal. The median of three of our higher-energy boundaries stood for a polycrystal. Each was taken in its easiest direction, though a real polycrystal needs the harder ones too."], "members": [{"member": "Σ3 (112)[1-10] symmetric tilt boundary", "r²SCAN": 3.82, "PBEsol": 3.72, "RPBE": 3.43}, {"member": "Σ5 (310)[001] symmetric tilt boundary", "note": "For Ga as an interstitial, or on a site beside an interstitial Mo atom, at the boundary: at its highest point in either direction the two sides have sheared by 0.4 Å, which one defect couldn't do to a wide boundary, so that barrier may depend on the cell's width.", "r²SCAN": 2.64, "PBEsol": 2.42, "RPBE": 2.39}, {"member": "Σ3 (111)[1-10] symmetric tilt boundary", "r²SCAN": 1.93, "PBEsol": 1.95, "RPBE": 1.77}, {"member": "Σ9 (114)[1-10] symmetric tilt boundary", "r²SCAN": 2.22, "PBEsol": 2.16, "RPBE": 2.02}, {"member": "Σ5 (210)[001] symmetric tilt boundary", "note": "For Ga in place of Mo, with one Mo vacancy, at the boundary: in this narrow cell it can travel through its periodic image, by a closed row of displaced atoms or by leaving a part of itself behind, which is no lone defect's route. Such forms, and the hops whose proposed paths do so, were set aside. For Ga as an interstitial, or on a site beside an interstitial Mo atom, at the boundary: in this narrow cell it can travel through its periodic image, by a closed row of displaced atoms or by leaving a part of itself behind, which is no lone defect's route. Such forms, and the hops whose proposed paths do so, were set aside. ", "r²SCAN": 2.47, "PBEsol": 2.4, "RPBE": 2.31}], "agreement": {"margin": 0.05, "all methods": {"on_each_member's_sign": {"agree": 5, "disagree": 0}, "on_each_pair's_order": {"agree": 9, "disagree": 0, "too_close_to_tell": 1}}, "PBEsol against r²SCAN": {"on_each_member's_sign": {"agree": 5, "disagree": 0}, "on_each_pair's_order": {"agree": 9, "disagree": 0, "too_close_to_tell": 1}, "mean_difference": -0.086, "mean_absolute_difference_as_percent_of_the_mean_size": 3.6, "mean_absolute_difference_in_changes_between_members_as_percent_of_their_mean_size": 12.4}, "RPBE against r²SCAN": {"on_each_member's_sign": {"agree": 5, "disagree": 0}, "on_each_pair's_order": {"agree": 10, "disagree": 0}, "mean_difference": -0.232, "mean_absolute_difference_as_percent_of_the_mean_size": 8.9, "mean_absolute_difference_in_changes_between_members_as_percent_of_their_mean_size": 13.1}}}, {"quantity": "segregation energy of the lowest state, in eV (negative where it's bound)", "methods_and_checks": ["r²SCAN forms and saddles in the DFT code, from a learned potential's search, with the other methods as single points on those structures, scaled to their own lattices. They're at 0 K, with one defect in a small periodic cell. Each activation energy counts from the lowest state in its own cell, so a boundary that binds the mover can have a higher one than the crystal and still carry more. H, B, C, N and O were made to travel only as interstitials. This sort missed its lab check, of activation energies in metals. Differences between guests in one metal were off by 0.41 eV, or 148% of their measured size. Differences between metals' self-diffusion were off by 0.50 eV, or 54% of their measured size. Most guests' measurements are of the triple product, which includes segregation, and were compared with the route's top over the guest in the perfect crystal. The median of three of our higher-energy boundaries stood for a polycrystal. Each was taken in its easiest direction, though a real polycrystal needs the harder ones too."], "members": [{"member": "Σ3 (112)[1-10] symmetric tilt boundary", "r²SCAN": -0.18, "PBEsol": -0.14, "RPBE": -0.15}, {"member": "Σ5 (310)[001] symmetric tilt boundary", "note": "For Ga as an interstitial, or on a site beside an interstitial Mo atom, at the boundary: at its highest point in either direction the two sides have sheared by 0.4 Å, which one defect couldn't do to a wide boundary, so that barrier may depend on the cell's width.", "r²SCAN": -0.38, "PBEsol": -0.32, "RPBE": -0.33}, {"member": "Σ3 (111)[1-10] symmetric tilt boundary", "r²SCAN": -0.6, "PBEsol": -0.48, "RPBE": -0.47}, {"member": "Σ9 (114)[1-10] symmetric tilt boundary", "r²SCAN": -0.81, "PBEsol": -0.73, "RPBE": -0.66}, {"member": "Σ5 (210)[001] symmetric tilt boundary", "note": "For Ga in place of Mo, with one Mo vacancy, at the boundary: in this narrow cell it can travel through its periodic image, by a closed row of displaced atoms or by leaving a part of itself behind, which is no lone defect's route. Such forms, and the hops whose proposed paths do so, were set aside. For Ga as an interstitial, or on a site beside an interstitial Mo atom, at the boundary: in this narrow cell it can travel through its periodic image, by a closed row of displaced atoms or by leaving a part of itself behind, which is no lone defect's route. Such forms, and the hops whose proposed paths do so, were set aside. ", "r²SCAN": -0.69, "PBEsol": -0.61, "RPBE": -0.61}], "agreement": {"margin": 0.05, "all methods": {"on_each_member's_sign": {"agree": 5, "disagree": 0}, "on_each_pair's_order": {"agree": 9, "disagree": 0, "too_close_to_tell": 1}}, "PBEsol against r²SCAN": {"on_each_member's_sign": {"agree": 5, "disagree": 0}, "on_each_pair's_order": {"agree": 10, "disagree": 0}, "mean_difference": 0.076, "mean_absolute_difference_as_percent_of_the_mean_size": 14.3, "mean_absolute_difference_in_changes_between_members_as_percent_of_their_mean_size": 11.5}, "RPBE against r²SCAN": {"on_each_member's_sign": {"agree": 5, "disagree": 0}, "on_each_pair's_order": {"agree": 9, "disagree": 0, "too_close_to_tell": 1}, "mean_difference": 0.088, "mean_absolute_difference_as_percent_of_the_mean_size": 16.5, "mean_absolute_difference_in_changes_between_members_as_percent_of_their_mean_size": 20.4}}}, {"quantity": "activation energy in the easiest direction less the perfect crystal's, in eV", "methods_and_checks": ["r²SCAN forms and saddles in the DFT code, from a learned potential's search, with the other methods as single points on those structures, scaled to their own lattices. They're at 0 K, with one defect in a small periodic cell. Each activation energy counts from the lowest state in its own cell, so a boundary that binds the mover can have a higher one than the crystal and still carry more. H, B, C, N and O were made to travel only as interstitials. This sort missed its lab check, of activation energies in metals. Differences between guests in one metal were off by 0.41 eV, or 148% of their measured size. Differences between metals' self-diffusion were off by 0.50 eV, or 54% of their measured size. Most guests' measurements are of the triple product, which includes segregation, and were compared with the route's top over the guest in the perfect crystal. The median of three of our higher-energy boundaries stood for a polycrystal. Each was taken in its easiest direction, though a real polycrystal needs the harder ones too."], "members": [{"member": "Σ3 (112)[1-10] symmetric tilt boundary", "r²SCAN": -0.5, "PBEsol": -0.42, "RPBE": -0.44}, {"member": "Σ5 (310)[001] symmetric tilt boundary", "note": "For Ga as an interstitial, or on a site beside an interstitial Mo atom, at the boundary: at its highest point in either direction the two sides have sheared by 0.4 Å, which one defect couldn't do to a wide boundary, so that barrier may depend on the cell's width.", "r²SCAN": -1.68, "PBEsol": -1.73, "RPBE": -1.48}, {"member": "Σ3 (111)[1-10] symmetric tilt boundary", "r²SCAN": -2.39, "PBEsol": -2.19, "RPBE": -2.1}, {"member": "Σ9 (114)[1-10] symmetric tilt boundary", "r²SCAN": -2.1, "PBEsol": -1.99, "RPBE": -1.85}, {"member": "Σ5 (210)[001] symmetric tilt boundary", "note": "For Ga in place of Mo, with one Mo vacancy, at the boundary: in this narrow cell it can travel through its periodic image, by a closed row of displaced atoms or by leaving a part of itself behind, which is no lone defect's route. Such forms, and the hops whose proposed paths do so, were set aside. For Ga as an interstitial, or on a site beside an interstitial Mo atom, at the boundary: in this narrow cell it can travel through its periodic image, by a closed row of displaced atoms or by leaving a part of itself behind, which is no lone defect's route. Such forms, and the hops whose proposed paths do so, were set aside. ", "r²SCAN": -1.85, "PBEsol": -1.75, "RPBE": -1.56}], "agreement": {"margin": 0.05, "all methods": {"on_each_member's_sign": {"agree": 5, "disagree": 0}, "on_each_pair's_order": {"agree": 9, "disagree": 0, "too_close_to_tell": 1}}, "PBEsol against r²SCAN": {"on_each_member's_sign": {"agree": 5, "disagree": 0}, "on_each_pair's_order": {"agree": 9, "disagree": 0, "too_close_to_tell": 1}, "mean_difference": 0.088, "mean_absolute_difference_as_percent_of_the_mean_size": 6.3, "mean_absolute_difference_in_changes_between_members_as_percent_of_their_mean_size": 12.6}, "RPBE against r²SCAN": {"on_each_member's_sign": {"agree": 5, "disagree": 0}, "on_each_pair's_order": {"agree": 10, "disagree": 0}, "mean_difference": 0.218, "mean_absolute_difference_as_percent_of_the_mean_size": 12.8, "mean_absolute_difference_in_changes_between_members_as_percent_of_their_mean_size": 13.1}}}, {"quantity": "activation energy of that mover's dilute flux in the easiest direction less the perfect crystal's, in eV (with the segregation energy counted)", "methods_and_checks": ["r²SCAN forms and saddles in the DFT code, from a learned potential's search, with the other methods as single points on those structures, scaled to their own lattices. They're at 0 K, with one defect in a small periodic cell. Each activation energy counts from the lowest state in its own cell, so a boundary that binds the mover can have a higher one than the crystal and still carry more. H, B, C, N and O were made to travel only as interstitials. This sort missed its lab check, of activation energies in metals. Differences between guests in one metal were off by 0.41 eV, or 148% of their measured size. Differences between metals' self-diffusion were off by 0.50 eV, or 54% of their measured size. Most guests' measurements are of the triple product, which includes segregation, and were compared with the route's top over the guest in the perfect crystal. The median of three of our higher-energy boundaries stood for a polycrystal. Each was taken in its easiest direction, though a real polycrystal needs the harder ones too."], "members": [{"member": "Σ3 (112)[1-10] symmetric tilt boundary", "r²SCAN": -0.68, "PBEsol": -0.56, "RPBE": -0.59}, {"member": "Σ5 (310)[001] symmetric tilt boundary", "note": "For Ga as an interstitial, or on a site beside an interstitial Mo atom, at the boundary: at its highest point in either direction the two sides have sheared by 0.4 Å, which one defect couldn't do to a wide boundary, so that barrier may depend on the cell's width.", "r²SCAN": -2.06, "PBEsol": -2.05, "RPBE": -1.81}, {"member": "Σ3 (111)[1-10] symmetric tilt boundary", "r²SCAN": -2.99, "PBEsol": -2.67, "RPBE": -2.57}, {"member": "Σ9 (114)[1-10] symmetric tilt boundary", "r²SCAN": -2.91, "PBEsol": -2.71, "RPBE": -2.51}, {"member": "Σ5 (210)[001] symmetric tilt boundary", "note": "For Ga in place of Mo, with one Mo vacancy, at the boundary: in this narrow cell it can travel through its periodic image, by a closed row of displaced atoms or by leaving a part of itself behind, which is no lone defect's route. Such forms, and the hops whose proposed paths do so, were set aside. For Ga as an interstitial, or on a site beside an interstitial Mo atom, at the boundary: in this narrow cell it can travel through its periodic image, by a closed row of displaced atoms or by leaving a part of itself behind, which is no lone defect's route. Such forms, and the hops whose proposed paths do so, were set aside. ", "r²SCAN": -2.54, "PBEsol": -2.35, "RPBE": -2.17}], "agreement": {"margin": 0.05, "all methods": {"on_each_member's_sign": {"agree": 5, "disagree": 0}, "on_each_pair's_order": {"agree": 9, "disagree": 0, "too_close_to_tell": 1}}, "PBEsol against r²SCAN": {"on_each_member's_sign": {"agree": 5, "disagree": 0}, "on_each_pair's_order": {"agree": 9, "disagree": 0, "too_close_to_tell": 1}, "mean_difference": 0.168, "mean_absolute_difference_as_percent_of_the_mean_size": 7.5, "mean_absolute_difference_in_changes_between_members_as_percent_of_their_mean_size": 12.8}, "RPBE against r²SCAN": {"on_each_member's_sign": {"agree": 5, "disagree": 0}, "on_each_pair's_order": {"agree": 10, "disagree": 0}, "mean_difference": 0.306, "mean_absolute_difference_as_percent_of_the_mean_size": 13.7, "mean_absolute_difference_in_changes_between_members_as_percent_of_their_mean_size": 14.8}}}]}